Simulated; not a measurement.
{"material": "I-43d Sc₄C₃(110) on F-43m LiZnP(110)", "family": "junctions of semiconductors and insulators", "design": {"substrate": "LiZnP", "film": "Sc4C3", "fit": 1}, "method": "One abrupt interface between two stoichiometric slabs in vacuum, at 0 K, with the film strained to the substrate. Indices are on the axes of each space group's standard setting. Each crystal was relaxed beforehand in r²SCAN+rVV10 in VASP. The learned potential PET-MAD ranked its faces and endings, and with D3 chose the arrangement, and but for magnetic metals and some other magnets set the film's thinning and inner displacements and each slab's far face, which DFT holds as they are. r²SCAN+rVV10 in our DFT code (PAW, 480 eV, dipole correction) relaxed up to 6 Å on each side of the interface, and the same atoms of each slab alone, for up to three pairs of endings. The values are those of the pair with the highest work of separation less the cost of its two cuts, which is the potential's less what the bare slabs gain in DFT. Band edges are those of the unstrained bulk crystals in HSE06, plus any spin–orbit shift from r²SCAN in VASP, lined up by the atoms' potentials in each slab's middle, and followed to the interface along any field there.", "check_against_measurements": {"summary": "The valence offsets were compared with published measurements on 103 pairs, whatever face was measured, and the conduction offsets on 40, many of them derived from measured gaps. They were 0.91 and 0.93 eV off (root mean square). Half of the valence offsets were within 0.38 eV, but 19 missed by over 1 eV, and the worst by 3.9 eV. Sorted afterwards, those with a face that is said to be made neutral by a partly filled plane, or with a warning of a field, did no better than predicting no change, and those with a gap of over 6 eV were about 1.2 eV off. The work and the dipole are unchecked. About a fifth of the library was added after this comparison: most of its magnets, ordered alloys and semimetals, every crystal of over 24 atoms, and those with Pr, Nd or a noble gas.", "properties": {"valence offset": {"bar": "missed, with a mean error in a change of 0.92 eV, against a bar of 0.35 and 1.76 for predicting no change", "least_change_taken_as_resolved": "0.95 eV"}, "conduction offset": {"bar": "missed, with a mean error in a change of 0.70 eV, against a bar of 0.35 and 1.42 for predicting no change", "least_change_taken_as_resolved": "0.95 eV"}}}, "known_limit": "Our DFT code often warns that a k-mesh, which is shifted off Γ, lacks the crystal's symmetry. For 107 bulk crystals with that warning, the HSE06 gaps were within 0.1 eV of VASP's. Its effect on the slabs is untested.", "warnings": ["Nothing tests how far the two crystals would react in time, or whether this interface could be grown. Other faces, endings or oxygen contents can give very different values."], "caution": "Some of these results are doubtful; see the notes after them.", "substrate": {"formula": "LiZnP", "space_group": "F-43m", "lattice_lengths_A": [5.689, 5.689, 5.689], "face": "(110)", "cells_in_the_ending": 1, "outer_planes_before_relaxing": "LiZnP, LiZnP at 2.0 Å", "on_the_relaxed_bare_face": "each element's outermost atom lies at a depth of 0.0 Å for Li, 0.2 Å for P and 0.7 Å for Zn", "hse06_gap_eV": 1.85, "r2scan_rvv10_gap_without_spin_orbit_coupling_eV": 1.52, "spin_orbit_coupling_included": true, "bare_ionisation_energy_eV": 4.47, "bare_electron_affinity_eV": 2.61}, "film": {"formula": "Sc4C3", "space_group": "I-43d", "lattice_lengths_A": [7.194, 7.194, 7.194], "face": "(110)", "cells_in_the_ending": 1, "outer_planes_before_relaxing": "Sc, Sc at 0.5 Å, C at 1.1 Å, C at 1.8 Å (the cut goes through a plane of Sc₂, and leaves it partly filled, with Sc)", "on_the_relaxed_bare_face": "each element's outermost atom lies at a depth of 0.0 Å for Sc and 0.6 Å for C", "note": "The lattice lengths are the unstrained crystal's, and the bare levels the strained film's.", "hse06_gap_eV": 0.97, "r2scan_rvv10_gap_without_spin_orbit_coupling_eV": 0.53, "spin_orbit_coupling_included": false, "bare_ionisation_energy_eV": 2.04, "bare_electron_affinity_eV": 1.07}, "fit": "2 cells of Sc₄C₃(110) on 3 of LiZnP(110), with [001] along [1-1-2], in 68.7 Å² and 225 atoms; the film is strained by −3.1% and −3.1% in the plane and +2.1% along its normal", "values": {"valence_offset_eV": 1.36, "conduction_offset_eV": 0.48, "work_of_separation_J_per_m2": 1.79, "shortest_distance_across_A": 1.85, "interface_dipole_eV": -1.06, "alignment": "staggered (type II), with the lower conduction edge in LiZnP and the higher valence edge in Sc₄C₃"}, "standard_errors": {}, "definitions": {"valence_offset_eV": "The film's valence edge less the substrate's.", "conduction_offset_eV": "The film's conduction edge less the substrate's.", "work_of_separation_J_per_m2": "The energy to part the interface into two relaxed slabs, with the film still strained.", "shortest_distance_across_A": "The shortest distance between an atom of the substrate and one of the film.", "interface_dipole_eV": "How far joining raises the film's levels against the substrate's, from where a common vacuum level puts them."}, "search": ["the learned potential PET-MAD, with D3's dispersion, relaxed 64 placings of 2 pairs of endings, and has a work of separation of 1.94 J/m² for this one", "LiZnP ends, before relaxing and in one cell of its face, in LiZnP, LiZnP at 2.0 Å", "Sc₄C₃ ends, before relaxing and in one cell of its face, in Sc, Sc at 0.5 Å, C at 1.1 Å, C at 1.8 Å (the cut goes through a plane of Sc₂, and leaves it partly filled, with Sc)"], "other_endings": ["in the same DFT with Sc₄C₃ ending in Sc, ScC at 0.6 Å, C at 1.3 Å, ScC at 2.0 Å (the cut goes through a plane of Sc₂, and leaves it partly filled, with Sc), which ranks 0.16 J/m² behind: valence offset +1.73 eV, conduction offset +0.85 eV, dipole −0.56 eV and work of separation 1.69 J/m², with a bare ionisation energy of 2.18 eV for Sc₄C₃ and C–Zn nearest across (its joined cell's furthest atom, of Li, moved 2.36 Å; less sure, for charge in r²SCAN's own bands, states deep in a bare slab's gap, a rearranged joined cell and the start of a reaction or of mixing)"], "bonding": "shortest distance across 1.85 Å (C–Zn, the film's atom first); contacts within 1.17 times their covalent radii and 0.7 Å of both atoms' shortest: C–Zn 2.9 per nm² at 1.85–2.02 Å, Sc–P 7.3 per nm² at 2.62–3.11 Å, Sc–Li 7.3 per nm² at 2.64–3.40 Å, Sc–Zn 1.5 per nm² at 3.05 Å", "structure": {"cell_A": [[4.023, 5.689, 0.0], [-8.046, 5.689, 0.0], [0.0, 0.0, 60.48]], "symbols": "Li Zn P Li Zn P Li Zn P Li Zn P Li Zn P Li Zn P Li Zn P Li Zn P Li Zn P Li Zn P Li Zn P Li Zn P Li Zn P Li Zn P Li Zn P Li Zn P Li Zn P Li Zn P Li Zn P Li Zn P Li Zn P Li Zn P Li Zn P Li Zn P Li Zn P Li Zn P Li Zn P Li Zn P Li Zn P Li Zn P Li Zn P Li Zn P Li Zn P Sc Sc C C C Sc Sc Sc Sc C C C Sc Sc Sc Sc C C C Sc Sc Sc Sc C C C Sc Sc Sc Sc C C C Sc Sc Sc Sc C C C Sc Sc Sc Sc C C C Sc Sc Sc Sc C C C Sc Sc Sc Sc C C C Sc Sc Sc Sc C C C Sc Sc Sc Sc C C C Sc Sc Sc Sc C C C Sc Sc Sc Sc C C C Sc Sc Sc Sc C C C Sc Sc Sc Sc C C C Sc Sc Sc Sc C C C Sc Sc Sc Sc C C C Sc Sc Sc Sc C C C Sc Sc", "substrate_atoms": 99, "positions_from_the_learned_potential_A": [[-4.02, 5.63, 7.64], [-4.02, 8.19, 8.28], [-2.01, 7.1, 7.83], [-2.01, 8.58, 9.93], [-2.01, 5.74, 9.83], [-4.02, 9.99, 9.83], [-4.02, 5.68, 11.87], [-4.02, 8.52, 11.88], [-2.01, 7.11, 11.89], [-2.01, 8.53, 13.87], [-2.01, 5.69, 13.87], [-4.02, 9.96, 13.87], [-4.02, 5.69, 15.89], [-4.02, 8.53, 15.89], [-2.01, 7.11, 15.89], [-2.01, 8.53, 17.9], [-2.01, 5.69, 17.9], [-4.02, 9.96, 17.9], [-4.02, 5.69, 19.91], [-4.02, 8.53, 19.91], [-2.01, 7.11, 19.91], [-2.01, 8.53, 21.92], [-2.01, 5.69, 21.92], [-4.02, 9.96, 21.92], [-4.07, 5.66, 23.93], [-4.07, 8.55, 23.94], [-2.05, 7.13, 23.91], [-2.01, 8.55, 25.88], [-1.98, 5.58, 25.73], [-4.05, 9.9, 26.01], [-4.04, 7.43, 26.95], [-2.28, 8.42, 29.18], [-1.88, 6.68, 27.89], [-4.02, 11.31, 7.64], [0.0, 2.5, 8.28], [-6.03, 7.1, 7.83], [2.01, 2.89, 9.93], [-6.03, 5.74, 9.83], [0.0, 4.3, 9.83], [-4.02, 11.37, 11.87], [0.0, 2.83, 11.88], [-6.03, 7.11, 11.89], [-6.03, 8.53, 13.87], [-6.03, 5.69, 13.87], [0.0, 4.27, 13.87], [-8.05, 5.69, 15.89], [-0.0, 2.84, 15.89], [-6.03, 7.11, 15.89], [2.01, 2.84, 17.9], [-6.03, 5.69, 17.9], [0.0, 4.27, 17.9], [-0.0, 0.0, 19.91], [0.0, 2.84, 19.91], [-6.03, 7.11, 19.91], [-6.03, 8.53, 21.92], [-6.03, 5.69, 21.92], [0.0, 4.27, 21.92], [-4.01, 11.34, 23.96], [0.03, 2.84, 23.87], [-6.03, 7.09, 23.96], [1.84, 2.88, 26.03], [-6.14, 5.66, 26.0], [0.02, 4.34, 25.73], [-3.79, 11.02, 28.31], [-0.01, 2.55, 28.89], [-6.17, 7.13, 27.98], [0.0, 5.63, 7.64], [0.0, 8.19, 8.28], [2.01, 7.1, 7.83], [-2.01, 2.89, 9.93], [2.01, 5.74, 9.83], [-4.02, 4.3, 9.83], [0.0, 5.68, 11.87], [0.0, 8.52, 11.88], [2.01, 7.11, 11.89], [-2.01, 2.84, 13.87], [2.01, 5.69, 13.87], [-4.02, 4.27, 13.87], [0.0, 5.69, 15.89], [0.0, 8.53, 15.89], [2.01, 7.11, 15.89], [-2.01, 2.84, 17.9], [2.01, 5.69, 17.9], [-4.02, 4.27, 17.9], [-0.0, 5.69, 19.91], [0.0, 8.53, 19.91], [-2.01, 1.42, 19.91], [-2.01, 2.84, 21.92], [2.01, 5.69, 21.92], [-4.02, 4.27, 21.92], [0.02, 5.77, 23.83], [-4.0, 2.85, 23.96], [-1.98, 1.45, 23.92], [-1.78, 2.79, 25.99], [2.05, 5.68, 25.88], [-4.04, 4.25, 26.06], [0.08, 5.18, 27.85], [-0.01, 8.06, 27.55], [-1.96, 1.39, 27.99], [0.82, 5.21, 52.84], [-4.31, 9.17, 52.73], [0.9, 7.23, 52.2], [2.42, 4.71, 51.53], [-0.53, 3.66, 51.3], [-1.19, 1.45, 50.96], [1.68, 2.52, 50.63], [0.66, 5.41, 50.19], [-4.21, 10.11, 49.88], [-1.53, 6.54, 49.56], [-2.49, 1.94, 49.1], [1.42, 4.4, 48.41], [-0.25, 2.95, 48.3], [-0.4, 6.13, 47.7], [2.64, 6.15, 47.8], [-5.3, 8.69, 47.28], [-1.55, 4.37, 47.07], [-1.54, 7.6, 46.5], [1.45, 6.5, 45.92], [0.74, 4.41, 45.7], [3.73, 5.33, 45.18], [-3.31, 8.18, 45.21], [-0.27, 7.26, 44.69], [2.46, 3.66, 44.47], [-0.53, 4.76, 43.89], [-2.56, 7.21, 43.32], [1.74, 5.84, 43.11], [-4.42, 8.97, 42.58], [0.61, 3.28, 42.61], [-1.28, 5.84, 42.09], [0.46, 7.21, 41.88], [2.48, 4.75, 41.3], [-0.56, 3.66, 40.73], [-1.27, 1.57, 40.51], [1.72, 2.49, 39.99], [0.71, 5.33, 40.02], [-4.29, 10.1, 39.5], [-1.56, 6.5, 39.28], [-2.54, 1.91, 38.7], [1.46, 4.37, 38.13], [-0.27, 3.0, 37.91], [-0.4, 6.13, 37.39], [2.62, 6.13, 37.42], [-5.3, 8.69, 36.9], [-1.55, 4.37, 36.68], [-1.54, 7.6, 36.11], [1.45, 6.5, 35.54], [0.73, 4.4, 35.33], [3.79, 5.36, 34.84], [-3.3, 8.17, 34.91], [-0.31, 7.31, 34.27], [2.51, 3.65, 34.21], [-0.52, 4.74, 33.5], [-2.54, 7.25, 33.05], [1.74, 5.87, 32.98], [-4.3, 8.96, 32.41], [0.68, 3.32, 32.07], [-1.38, 5.84, 31.73], [0.32, 7.19, 31.77], [2.48, 4.74, 31.26], [-0.37, 4.15, 30.08], [1.11, 5.96, 30.15], [-5.22, 8.86, 29.81], [-5.21, 5.21, 52.84], [-2.29, 3.48, 52.73], [-5.13, 7.23, 52.2], [-3.62, 4.71, 51.53], [-2.54, 9.35, 51.3], [-3.2, 7.14, 50.96], [-0.33, 8.21, 50.63], [-5.37, 5.41, 50.19], [-2.2, 4.42, 49.88], [0.48, 0.85, 49.56], [-4.5, 7.63, 49.1], [-4.62, 4.4, 48.41], [-2.26, 8.64, 48.3], [-6.44, 6.13, 47.7], [-3.4, 6.15, 47.8], [-3.29, 3.0, 47.28], [-3.57, 10.06, 47.07], [0.47, 1.91, 46.5], [-4.59, 6.5, 45.92], [-5.3, 4.41, 45.7], [-2.3, 5.33, 45.18], [-1.3, 2.49, 45.21], [-6.3, 7.26, 44.69], [-3.57, 3.66, 44.47], [-6.56, 4.76, 43.89], [-0.55, 1.52, 43.32], [-4.3, 5.84, 43.11], [-2.41, 3.28, 42.58], [-1.41, 8.97, 42.61], [-7.31, 5.84, 42.09], [-5.58, 7.21, 41.88], [-3.55, 4.75, 41.3], [-2.57, 9.35, 40.73], [-3.28, 7.25, 40.51], [-0.29, 8.18, 39.99], [-5.32, 5.33, 40.02], [-2.28, 4.41, 39.5], [0.45, 0.81, 39.28], [-4.55, 7.6, 38.7], [-4.57, 4.37, 38.13], [-2.29, 8.69, 37.91], [-6.43, 6.13, 37.39], [-3.42, 6.13, 37.42], [-3.29, 3.0, 36.9], [-3.57, 10.06, 36.68], [0.47, 1.91, 36.11], [-4.59, 6.5, 35.54], [-5.28, 4.43, 35.24], [-2.29, 5.35, 34.77], [-1.3, 2.53, 34.85], [-6.33, 7.28, 34.28], [-3.57, 3.7, 34.03], [-6.57, 4.79, 33.45], [-0.52, 1.62, 33.02], [-4.28, 5.9, 32.68], [-2.36, 3.16, 32.17], [-1.37, 8.94, 32.05], [-7.51, 5.9, 31.64], [-5.63, 7.29, 31.43], [-3.49, 4.7, 30.93], [-2.84, 9.8, 30.3], [-5.18, 5.57, 29.83], [-2.32, 4.23, 29.17]], "relaxed_positions_A": [[-4.02, 5.63, 7.64], [-4.02, 8.19, 8.28], [-2.01, 7.1, 7.83], [-2.01, 8.58, 9.93], [-2.01, 5.74, 9.83], [-4.02, 9.99, 9.83], [-4.02, 5.68, 11.87], [-4.02, 8.52, 11.88], [-2.01, 7.11, 11.89], [-2.01, 8.53, 13.87], [-2.01, 5.69, 13.87], [-4.02, 9.96, 13.87], [-4.02, 5.69, 15.89], [-4.02, 8.53, 15.89], [-2.01, 7.11, 15.89], [-2.01, 8.53, 17.9], [-2.01, 5.69, 17.9], [-4.02, 9.96, 17.9], [-4.02, 5.69, 19.91], [-4.02, 8.53, 19.91], [-2.01, 7.11, 19.91], [-2.01, 8.53, 21.92], [-2.01, 5.69, 21.92], [-4.02, 9.96, 21.92], [-4.07, 5.65, 23.95], [-4.06, 8.55, 23.95], [-2.05, 7.12, 23.91], [-2.0, 8.56, 25.89], [-1.98, 5.57, 25.75], [-4.05, 9.91, 26.01], [-4.02, 7.5, 26.99], [-2.28, 8.41, 29.23], [-1.88, 6.68, 27.91], [-4.02, 11.31, 7.64], [0.0, 2.5, 8.28], [-6.03, 7.1, 7.83], [2.01, 2.89, 9.93], [-6.03, 5.74, 9.83], [0.0, 4.3, 9.83], [-4.02, 11.37, 11.87], [0.0, 2.83, 11.88], [-6.03, 7.11, 11.89], [-6.03, 8.53, 13.87], [-6.03, 5.69, 13.87], [0.0, 4.27, 13.87], [-8.05, 5.69, 15.89], [0.0, 2.84, 15.89], [-6.03, 7.11, 15.89], [2.01, 2.84, 17.9], [-6.03, 5.69, 17.9], [0.0, 4.27, 17.9], [0.0, 0.0, 19.91], [0.0, 2.84, 19.91], [-6.03, 7.11, 19.91], [-6.03, 8.53, 21.92], [-6.03, 5.69, 21.92], [0.0, 4.27, 21.92], [-4.01, 11.34, 23.96], [0.03, 2.84, 23.88], [-6.03, 7.09, 23.95], [1.85, 2.87, 26.03], [-6.14, 5.68, 26.01], [0.02, 4.33, 25.75], [-3.73, 10.99, 28.34], [0.03, 2.57, 28.86], [-6.14, 7.13, 27.98], [0.0, 5.63, 7.64], [0.0, 8.19, 8.28], [2.01, 7.1, 7.83], [-2.01, 2.89, 9.93], [2.01, 5.74, 9.83], [-4.02, 4.3, 9.83], [0.0, 5.68, 11.87], [0.0, 8.52, 11.88], [2.01, 7.11, 11.89], [-2.01, 2.84, 13.87], [2.01, 5.69, 13.87], [-4.02, 4.27, 13.87], [0.0, 5.69, 15.89], [0.0, 8.53, 15.89], [2.01, 7.11, 15.89], [-2.01, 2.84, 17.9], [2.01, 5.69, 17.9], [-4.02, 4.27, 17.9], [0.0, 5.69, 19.91], [0.0, 8.53, 19.91], [-2.01, 1.42, 19.91], [-2.01, 2.84, 21.92], [2.01, 5.69, 21.92], [-4.02, 4.27, 21.92], [0.02, 5.76, 23.84], [-4.0, 2.84, 23.97], [-1.99, 1.44, 23.92], [-1.79, 2.79, 25.99], [2.04, 5.67, 25.88], [-4.03, 4.24, 26.09], [0.1, 5.17, 27.88], [0.01, 8.02, 27.54], [-1.95, 1.38, 28.01], [0.82, 5.22, 52.9], [-4.31, 9.18, 52.79], [0.9, 7.24, 52.26], [2.41, 4.72, 51.59], [-0.53, 3.68, 51.36], [-1.19, 1.46, 51.02], [1.68, 2.53, 50.68], [0.66, 5.42, 50.24], [-4.22, 10.12, 49.93], [-1.54, 6.55, 49.62], [-2.5, 1.96, 49.16], [1.42, 4.41, 48.47], [-0.25, 2.97, 48.36], [-0.41, 6.14, 47.76], [2.63, 6.16, 47.86], [-5.3, 8.7, 47.34], [-1.56, 4.38, 47.12], [-1.54, 7.61, 46.55], [1.45, 6.51, 45.98], [0.74, 4.42, 45.76], [3.73, 5.34, 45.23], [-3.31, 8.19, 45.27], [-0.27, 7.27, 44.75], [2.46, 3.67, 44.53], [-0.53, 4.77, 43.95], [-2.56, 7.22, 43.38], [1.73, 5.85, 43.16], [-4.43, 8.98, 42.64], [0.6, 3.29, 42.67], [-1.28, 5.85, 42.15], [0.45, 7.22, 41.93], [2.48, 4.77, 41.36], [-0.57, 3.67, 40.78], [-1.28, 1.58, 40.57], [1.72, 2.5, 40.04], [0.71, 5.34, 40.07], [-4.29, 10.11, 39.55], [-1.57, 6.51, 39.34], [-2.54, 1.93, 38.76], [1.46, 4.38, 38.18], [-0.28, 3.01, 37.97], [-0.4, 6.14, 37.45], [2.61, 6.14, 37.48], [-5.3, 8.7, 36.95], [-1.56, 4.38, 36.74], [-1.54, 7.61, 36.17], [1.45, 6.51, 35.59], [0.73, 4.42, 35.38], [3.78, 5.36, 34.87], [-3.3, 8.18, 34.96], [-0.31, 7.32, 34.32], [2.51, 3.66, 34.24], [-0.53, 4.73, 33.54], [-2.57, 7.25, 33.09], [1.72, 5.86, 33.03], [-4.29, 8.94, 32.44], [0.67, 3.32, 32.1], [-1.41, 5.86, 31.8], [0.32, 7.18, 31.81], [2.48, 4.75, 31.29], [-0.34, 4.15, 30.07], [1.1, 5.96, 30.2], [-5.21, 8.9, 29.85], [-5.22, 5.22, 52.9], [-2.3, 3.49, 52.79], [-5.14, 7.24, 52.26], [-3.62, 4.72, 51.59], [-2.54, 9.37, 51.36], [-3.2, 7.15, 51.02], [-0.33, 8.22, 50.68], [-5.38, 5.42, 50.24], [-2.21, 4.43, 49.93], [0.48, 0.86, 49.62], [-4.51, 7.64, 49.16], [-4.62, 4.41, 48.47], [-2.26, 8.66, 48.36], [-6.44, 6.14, 47.76], [-3.4, 6.16, 47.86], [-3.29, 3.01, 47.34], [-3.57, 10.07, 47.12], [0.47, 1.92, 46.55], [-4.59, 6.51, 45.98], [-5.3, 4.42, 45.76], [-2.3, 5.34, 45.23], [-1.3, 2.5, 45.27], [-6.31, 7.27, 44.75], [-3.58, 3.67, 44.53], [-6.57, 4.77, 43.95], [-0.55, 1.53, 43.38], [-4.3, 5.85, 43.16], [-2.41, 3.29, 42.64], [-1.41, 8.98, 42.67], [-7.32, 5.85, 42.15], [-5.58, 7.22, 41.93], [-3.56, 4.77, 41.36], [-2.58, 9.36, 40.78], [-3.29, 7.27, 40.57], [-0.29, 8.19, 40.04], [-5.32, 5.34, 40.07], [-2.28, 4.42, 39.55], [0.45, 0.82, 39.34], [-4.56, 7.61, 38.76], [-4.57, 4.38, 38.18], [-2.29, 8.7, 37.97], [-6.44, 6.14, 37.45], [-3.42, 6.14, 37.48], [-3.29, 3.01, 36.95], [-3.57, 10.07, 36.74], [0.47, 1.92, 36.17], [-4.59, 6.51, 35.59], [-5.29, 4.44, 35.29], [-2.29, 5.35, 34.82], [-1.29, 2.54, 34.9], [-6.34, 7.3, 34.35], [-3.58, 3.71, 34.06], [-6.57, 4.8, 33.48], [-0.53, 1.61, 33.07], [-4.31, 5.88, 32.74], [-2.37, 3.15, 32.21], [-1.36, 8.93, 32.09], [-7.52, 5.91, 31.71], [-5.63, 7.29, 31.44], [-3.45, 4.74, 30.94], [-2.86, 9.81, 30.3], [-5.18, 5.62, 29.89], [-2.3, 4.23, 29.2]], "largest_force_eV_per_A": 0.073}, "notes_on_the_results": {"warnings": ["Alone, the slab of Sc₄C₃ has states deep in its gap, as a face that isn't fully reconstructed does. Its bare levels, the dipole and the work may therefore be far from a real surface's, and so may the line-up where the crystals hardly bond.", "The joined cell has rearranged, moving an atom of Zn in LiZnP by 2.2 Å and an atom of Sc in Sc₄C₃ by 1.7 Å, and another search could end elsewhere.", "The crystals have begun to react or mix, and the values include that. These atoms have lost at least half of their shortest bonds to their own crystal, and are bonded to the other: 1 Zn of LiZnP (from P to C).", "Alone, the slab of Sc₄C₃ has rearranged, moving an atom of Sc by 1.3 Å. Its bare levels are that slab's, and the work is measured against it."]}, "run_times": ["structure search with the learned potential PET-MAD and D3 (225 atoms): 887 s on 16 vCPUs (AMD EPYC).", "r²SCAN+rVV10 potentials and edges of a bulk crystal in our DFT code, 2 runs (3 to 14 atoms): 5 to 11 s each on 16 vCPUs (AMD EPYC, Intel Xeon).", "HSE06 band edges of a bulk crystal in our DFT code, 2 runs (3 to 14 atoms): 6 to 14 s each on 16 vCPUs (AMD EPYC).", "r²SCAN+rVV10 relaxation of a slab in our DFT code, 5 runs (99 to 225 atoms): 33 to 1,101 s each on 16 vCPUs (AMD EPYC, Intel Xeon).", "r²SCAN+rVV10 single point of a slab in our DFT code, 5 runs (99 to 225 atoms): 24 to 531 s each on 16 vCPUs (AMD EPYC, Intel Xeon)."]}